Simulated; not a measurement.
{"reaction": "WCl6 + Si2Cl6 → W(SiCl3)Cl5 + SiCl4", "what": "Silylation in the gas: Cl on W changes places with SiCl3 on the Si of Si2Cl6.", "about": "One reaction of two uncharged molecules in the gas. The first is a precursor for atomic layer or chemical vapour deposition, a fragment of one or the product of its earlier exchanges, and the other a co-reactant, etchant, by-product or radical that it may meet. Such reactions run where doses overlap, and are only analogues of those on a surface. The reaction was listed by rule, so the same pair may react faster in another way, and its molecules may never have been made. Each is taken as a monomer, though some, such as BH3 and many of Al's, dimerise. Formulas show which atoms are joined, and no multiple bonds.", "method": {"program": "PySCF 2.15.1, in Gaussian basis sets with density fitting. Elements beyond Kr have scalar-relativistic core potentials, and lighter ones no relativity.", "search": "The learned potential OrbMol-v2 searched each molecule's shapes, conformers and spins. It sought the path from random guesses with the bonds half made, and by drawing the free molecules together, and followed each saddle down on both sides. Isomers of one complex are taken to interconvert freely.", "structures": "The lowest few forms of each molecule and the lowest path's saddles were relaxed in ωB97X-D3(BJ), in def2-TZVP with def2-SVP on C and H. So were that path's intermediates, and the reactants' complex and the deepest one where the potential binds them by over 34 kJ/mol, in one whole spin. That functional also gave the harmonic vibrations (by finite differences), the dipoles, the Mayer bond orders and the Hirshfeld charges, whose free atoms are spherical, spin-restricted Hartree–Fock ones."}, "no_result": "No minimum was found in which W(SiCl3)Cl5 stays as it's written. In ωB97X-D3(BJ) the lowest of its 2 starts relaxed to a form in which a new Cl–Si bond has formed. So no path was sought.", "run_times": ["search over shapes, conformers and spins, with the learned potential OrbMol-v2, 4 runs (5 to 10 atoms): 10 to 40 s each on 4 vCPUs (AMD EPYC, Intel Xeon).", "ωB97X-D3(BJ) relaxations and vibrations, and single points in four functionals, in PySCF, 3 runs (5 to 8 atoms): 105 to 576 s each on 8 vCPUs (AMD EPYC).", "ωB97X-D3(BJ) relaxations and vibrations, and single points in four functionals, in PySCF (10 atoms): 1,001 s on 16 vCPUs (AMD EPYC)."]}